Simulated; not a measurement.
{"formula": "FrGdCuS3", "space_group": "Cmcm", "property": "magnetic ground state among collinear orders", "method": {"name": "r²SCAN+rVV10", "program": "dft", "known_error": "On compounds whose moments are Gd's in our tests, it told rightly whether a magnet has a net moment or is an antiferromagnet in 74 of 88, and gave a net moment to 14 of the 68 antiferromagnets."}, "notes": ["The moments are spins alone, and a site's is that within a sphere whose radius is about 0.4 of its atom's shortest bond.", "A label such as S1 counts that element's sites, in the structure's order.", "The polarisation is averaged over about 0.1 eV.", "Nearly all the compounds of Fr from which the hull is built are copies of like elements' compounds, so a missing competing phase is likelier than usual.", "r²SCAN+rVV10 can give a metal moments that are too large, or that the real one lacks, and can choose the wrong order."], "caution": "Some of these results are doubtful; see the notes after them.", "structure": {"cell": {"a": 4.031, "b": 15.068, "c": 10.687}, "sites": [["Fr", "4c", 0, 0.2659, 0.25], ["Gd", "4a", 0, 0, 0], ["Cu", "4c", 0, 0.5473, 0.25], ["S", "4c", 0, 0.9657, 0.25], ["S", "8f", 0, 0.3833, 0.5603]], "relaxed_in": "r²SCAN+rVV10", "starting_structure": "a guess, made by putting other elements into another crystal's structure, with its cell estimated from like compounds, by learned potentials and a fit to DFT's volumes"}, "values": {"magnetic_order": "ferrimagnetic", "kind_of_order_is_decided_in_this_method": false, "net_moment_μB_per_formula_unit": 6.0, "magnetisation_T": 0.43, "site_moments_μB": {"Gd": 6.95, "Cu": -0.37, "S1": -0.19, "S2": -0.13}, "spin_polarisation_at_fermi_level_percent": 100, "whole_band_gap_of_the_insulating_spin_eV": 2.86, "list_of_orders": [{"order": "spins opposed in none of the Cu–Cu pairs at 4.03 Å, none at 5.53 Å, none of the Gd–Gd pairs at 5.34 Å, all of the Cu–Gd pairs at 3.42 Å and none at 7.33 Å", "energy_meV_per_magnetic_atom": -0.4}, {"order": "the ground state's order (spins opposed in none of the Cu–Cu pairs at 4.03 Å, none at 5.53 Å, none of the Gd–Gd pairs at 5.34 Å, all of the Cu–Gd pairs at 3.42 Å and all at 7.33 Å)", "energy_meV_per_magnetic_atom": 0}, {"order": "spins opposed in none of the Cu–Cu pairs at 4.03 Å, none at 5.53 Å, all of the Gd–Gd pairs at 5.34 Å, half of the Cu–Gd pairs at 3.42 Å and half at 7.33 Å", "energy_meV_per_magnetic_atom": 33}, {"order": "spins opposed in all of the Cu–Cu pairs at 4.03 Å, all at 5.53 Å, none of the Gd–Gd pairs at 5.34 Å, half of the Cu–Gd pairs at 3.42 Å and all at 7.33 Å", "energy_meV_per_magnetic_atom": 38}]}, "ground_state": {"method": "r²SCAN+rVV10", "program": "dft", "energy_above_hull_meV_per_atom": 30}, "notes_on_the_results": {"notes": ["By their coarse meshes of k-points, the list's energies can be several meV off.", "The magnetic order is undecided, since the lowest states are too close to rank with confidence. One of them has opposed spins and no net moment, and the values are for another.", "No state is clearly lower than this one, of those found from 11 collinear starts. The list's distances and energies, per Gd, are from rougher runs with fewer k-points, on the structure relaxed from parallel spins. With the two compared states relaxed and with the full k-points, the lowest of them lies 0.2 meV per Gd below this state, which is too little to count. Some spins of a parallel start turned over by themselves, so there is no relaxed parallel state to compare with. The list leaves out further states, from +39 up.", "It is a half-metal, with its gap in the minority spin.", "Its bands and formation energy have no values with spin–orbit coupling, since the run with it ended with other moments than the run without, which may or may not be the coupling's doing.", "The sizes of their spin moments in μB with the coupling, and in brackets without it, are: Gd 2.94 (6.95), Cu 0.37 (0.37), S 0.14 (0.15), net 1.97 (6.00) per formula unit."]}}